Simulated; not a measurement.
{"property": "ideal compressive strength", "host": "ZnO", "host_structure": "wurtzite", "load": "compression along [1 0 -1 0]", "series": ["Ideal strengths of wurtzite ZnO", "The ideal strength of wurtzite crystals in compression along [1 0 -1 0]"], "definition": "The crystal is shortened along [1 0 -1 0], which is z, with its atoms and the other five stresses relaxed. The stress and strain along z count as positive in compression. The x axis is along [-1 2 -1 0]. The ideal strength is the first peak of the true stress against the engineering strain, along a path that keeps the cell's periodicity and the symmetry that the load leaves. It is an upper bound for a crystal with no defects, and real ones usually fail far below it.", "method": "r²SCAN, PBEsol and RPBE each relaxed the crystal and followed its own path, in VASP 6.6.1 (a patched build), in a cell of 4 atoms with 3,000 k-points and Gaussian smearing of 0.1 eV. All values are from plane waves to 600 eV and the PAW datasets Zn_GW and O_GW_new. Stresses were corrected for the basis's Pulay stress. An optimiser of ours relaxed whatever the load's symmetry leaves free, until what was left should change the stress by about 1% or 0.02 GPa, though a point, even the peak, can be some 6% high where the crystal is about to give way. The highest point was then nudged, within that symmetry, and relaxed again more tightly. A fall of under 2% or 0.03 GPa isn't counted as a peak. The peak is the highest calculated point, so its strain can be off by half a step, and its stress can be about 2% low. HSE06 is a single point at r²SCAN's peak, on 144 k-points. Its stress is the slope of its energy along that path, with r²SCAN's change to the finer mesh added, so it only estimates its own peak. The runs had no spin. r²SCAN's path was tested near its highest stress, and further back if it was unstable there. The test took the phonons by finite displacements (Phonopy), at the 8 wavevectors of a supercell of 32 atoms with 64 k-points, and long waves in every direction from the elastic constants under that stress. It misses instabilities at other wavevectors, and any that has healed by that strain. Wavevectors are in the conventional cell's reciprocal vectors. Gaps are those on the k-mesh. There is no spin–orbit coupling, zero-point motion or temperature.", "known_errors": "Values of this sort haven't been checked against measurements. In a sample of cases, a finer k-mesh with less smearing moved most peaks by under 1%, but several metals' by up to 7%. Where a curve pauses, the mesh can also decide whether that pause counts as the first peak, and so change the value severalfold. Single points in a second code, our DFT code, on the same structures gave most peak stresses within 2%, and all over 1 GPa within 6%. Where PBEsol's peak was estimated in the same way as HSE06's, as a test, it missed that functional's own by 1% at the median, but by over 10% in a few cases.", "peak_stress_GPa": {"r2SCAN": 11.2, "PBEsol": 11.0, "RPBE": 12.1, "HSE06": 12.7}, "agreement": "The methods span 1.7 GPa, or 14% of their mean size.", "strain_at_the_peak_percent": {"r2SCAN": 14.0, "PBEsol": 14.0, "RPBE": 16.0}, "how_the_path_ends": {"r2SCAN, PBEsol and RPBE": "The stress passes through a smooth peak."}, "earlier_instability": "In r²SCAN no tested phonon or long wave is clearly unstable at a strain of 14.0%, where the stress is 100% of its highest.", "peak_stress_over_modulus_under_this_load_r2SCAN": 0.093, "unstrained_crystal": {"space_group": "P6_3mc (186)", "conventional_cell_to_which_the_indices_refer": {"r2SCAN": {"a_ang": 3.24, "c_ang": 5.217, "gamma": 120.0}, "PBEsol": {"a_ang": 3.231, "c_ang": 5.217, "gamma": 120.0}, "RPBE": {"a_ang": 3.32, "c_ang": 5.356, "gamma": 120.0}}, "modulus_under_this_load_from_the_elastic_constants_r2SCAN_GPa": 121, "the_same_from_a_parabola_through_the_path's_first_three_points_r2SCAN_GPa": 121, "structure_r2SCAN": {"cell_ang": [[-1.62, 0.0, 2.806], [3.24, 0.0, 0.0], [0.0, 5.217, 0.0]], "atoms_ang": ["Zn 1.620 -0.008 0.935", "Zn 0.000 2.601 1.871", "O 1.620 1.974 0.935", "O 0.000 4.583 1.871"]}}, "path_r2SCAN": {"columns": ["strain_percent", "stress_GPa", "energy_meV_per_atom", "volume_change_percent", "strain_along_x_percent", "strain_along_y_percent", "the_Zn–O_bond_that_stretches_most_ang", "gap_eV"], "rows": ["0.0 | 0.01 | 0.0 | 0.0 | 0.0 | 0.0 | 1.973 | 1.23", "0.8 | 0.95 | 0.3 | -0.2 | 0.4 | 0.2 | 1.972 | 1.22", "2.0 | 2.3 | 1.7 | -0.6 | 1.0 | 0.5 | 1.97 | 1.2", "4.0 | 4.41 | 6.8 | -1.2 | 2.0 | 1.0 | 1.968 | 1.17", "6.0 | 6.35 | 15.0 | -1.9 | 3.1 | 1.3 | 1.968 | 1.15", "8.0 | 8.09 | 26.2 | -2.7 | 4.3 | 1.4 | 1.969 | 1.15", "10.0 | 9.5 | 40.1 | -3.5 | 5.7 | 1.5 | 1.971 | 1.17", "12.0 | 10.6 | 56.1 | -4.4 | 7.1 | 1.4 | 1.974 | 1.2", "14.0 | 11.2 | 73.8 | -5.4 | 8.7 | 1.1 | 1.98 | 1.26", "16.0 | 11.0 | 92.0 | -6.5 | 10.6 | 0.6 | 1.989 | 1.28", "18.0 | 9.11 | 109.1 | -7.7 | 12.9 | -0.3 | 2.009 | 1.34"]}, "tests_of_stability_r2SCAN": {"columns": ["strain_percent", "lowest_phonon", "stiffness_of_the_softest_long_wave_GPa"], "rows": ["14.0 | 1.75 THz at q = (0, 0, 0.5) | 5.4"]}, "path_PBEsol_strain_percent_and_stress_GPa": "0.0 0.0; 0.8 0.9; 2.0 2.24; 4.0 4.28; 6.0 6.24; 8.0 7.87; 10.0 9.25; 12.0 10.4; 14.0 11.0; 16.0 10.9; 18.0 9.73", "path_RPBE_strain_percent_and_stress_GPa": "0.0 0.01; 0.8 0.92; 2.0 2.3; 4.0 4.42; 6.0 6.38; 8.0 8.17; 10.0 9.67; 12.0 10.9; 14.0 11.9; 16.0 12.1; 18.0 11.7", "at_the_highest_stress_r2SCAN": {"space_group": "Cmc2_1 (36)", "stresses_xx_yy_zz_yz_xz_xy_GPa_tension_positive": [-0.02, -0.01, -11.2, 0.0, 0.0, 0.0], "bonds_in_the_cell_with_their_lengths_unstrained_and_here_ang": ["2 Zn–O: 1.97 to 1.98", "4 Zn–O: 1.97 to 1.97", "2 Zn–O: 1.98 to 1.97"], "structure": {"cell_ang": [[-1.761, 0.0, 2.413], [3.522, 0.0, 0.0], [0.0, 5.276, 0.0]], "atoms_ang": ["Zn 1.761 0.013 0.879", "Zn 0.000 2.651 1.534", "O 1.761 1.976 0.982", "O 0.000 4.614 1.431"]}}, "gaps_there_on_HSE06's_mesh_eV": {"HSE06": 2.46, "r2SCAN": 1.26}, "run_times": ["r²SCAN relaxation of the crystal, in VASP (4 atoms): 609 s on 16 vCPUs (AMD EPYC).", "r²SCAN relaxations along the path, in VASP, 2 runs (4 atoms): 1,112 to 1,345 s each on 16 vCPUs (AMD EPYC).", "HSE06 single point at the peak, in VASP (4 atoms): 880 s on 32 vCPUs (AMD EPYC).", "r²SCAN single point at the peak, in VASP (4 atoms): 29 s on 16 vCPUs (AMD EPYC).", "r²SCAN phonons and stiffness of the unstrained crystal, in VASP (32 atoms): 4,024 s on 32 vCPUs (AMD EPYC).", "r²SCAN phonons and stiffness of the strained crystal, in VASP (32 atoms): 5,020 s on 32 vCPUs (AMD EPYC).", "PBEsol relaxation of the crystal, in VASP (4 atoms): 155 s on 16 vCPUs (AMD EPYC).", "PBEsol relaxations along the path, in VASP (4 atoms): 685 s on 16 vCPUs (AMD EPYC).", "RPBE relaxation of the crystal, in VASP (4 atoms): 67 s on 16 vCPUs (Intel Xeon).", "RPBE relaxations along the path, in VASP (4 atoms): 744 s on 16 vCPUs (AMD EPYC)."]}